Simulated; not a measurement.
{"formula": "MgGa4O7", "space_group": "C2/c", "property": "Bader charges", "method": {"name": "r²SCAN, with Bader's analysis of the density", "program": "our DFT code", "known_error": "In our tests on over 100 crystals, our DFT code's and VASP's mean charges of an element differed by 0.01 e in the median, and by about 0.3 e at most, in perchlorates, where our DFT code's match a calculation with all the electrons."}, "notes": ["Sites are numbered by element in the order of the structure's list, and are given only where an element's atoms differ by 0.05 e or more.", "A Bader charge is not an oxidation state: in a salt it's usually smaller, and in an alloy it also counts how the atoms share the space.", "Our own script averages the atoms' charges, and gives any maximum of the density on a bond between two like atoms of a non-metal or metalloid to those atoms.", "The remaining notes are on the crystal's structure and ground state.", "The gap in r²SCAN is typically 20 to 30% too narrow, by our tests."], "structure": {"cell": {"a": 12.581, "b": 8.856, "c": 5.471, "beta": 104.97}, "sites": [["Mg", "4e", 0, 0.2194, 0.25], ["Ga", "8f", 0.1212, 0.4359, 0.7134], ["Ga", "8f", 0.1466, 0.0836, 0.832], ["O", "4e", 0, 0.4541, 0.25], ["O", "8f", 0.1014, 0.2414, 0.6141], ["O", "8f", 0.1053, 0.0849, 0.1302], ["O", "8f", 0.1994, 0.4363, 0.0553]], "relaxed_in": "r²SCAN", "starting_structure": "a guess, made by putting other elements into another crystal's structure, and relaxing or resizing it with learned potentials"}, "values": {"mean_charges_e": {"Mg": 1.77, "Ga": 1.95, "O": -1.37}, "charges_of_unlike_sites_e": {"O1": -1.4, "O2": -1.37, "O3": -1.38, "O4": -1.33}, "mean_basin_volumes_Å3": {"Mg": 5.0, "Ga": 8.5, "O": 15.4}}, "ground_state": {"method": "r²SCAN", "program": "our DFT code", "energy_above_hull_meV_per_atom": 42, "magnetic_order": "none"}, "run_times": {"this_property": ["Our DFT code, r²SCAN single point with Bader charges (24 atoms, 147 k-points): 9 s on 16 vCPUs (AMD EPYC)."]}}